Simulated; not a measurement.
{"film": "amorphous In–Ga–Zn oxide (In:Ga:Zn = 1:3:6)", "defect": "a doubly ionised oxygen vacancy", "series": "Oxygen vacancies in whole cells of amorphous In–Ga–Zn oxides, from film to film", "method": "Plane-wave PAW DFT in our DFT code, at the one k-point (¼, ¼, ¼) and at the film's own fixed lattice. r²SCAN found the structures, with the middle of a smooth cutoff at 330 eV in the searches and then at 540 eV. HSE06, DD-PBE0 and HISS are single points at those structures, at 510 eV. DD-PBE0 has 1/ε∞ = 0.288 of exact exchange, by the film's calculated ε∞, and HISS is a double range-separated hybrid. An even number of electrons was relaxed without spin, and then tested for a lower magnetic state in r²SCAN, but not in the hybrids. \"HSE06, relaxed\" has each structure converged again in HSE06. The search alone was at the k-point (½, ½, ½). A site is named by the metals about its O in the perfect film. A vacancy's site is the O's place that is left over when all O are matched to those by the least movement. The vacancy was relaxed at every O, and again with each near O halfway into it. Further starts came from a learned potential, which relaxed nine hard shakes at every O, and annealed the 16 lowest sites for 16 ps at up to 900 K. The neutral vacancy was relaxed at every O and about the lowest ionised forms, with metals drawn together, but had no anneal of its own, which may raise the level. A neutral form counts only if it keeps its electrons, though one that gives them to the conduction band may lie lower. A minimum or a hop wasn't kept if its atoms that move over 0.5 Å (16 or more, for a neutral form) form a chain across the cell, and so join their own images. A glass can relax for good when it's disturbed. So at low or limiting minima the defect was undone and the film relaxed, and any gain of over 0.05 eV was added back there, and at each minimum that is nearer to that film than to the first. That test can miss a gain, so a low site may still owe some of its depth to one. It can also find a gain that a form hadn't taken, which puts that form too high. A vacancy's O was put back in its own place and in other holes, 24 of them for the lowest sites. Hops between those minima were then tried in rounds, the likeliest to carry the flow first, by nudged elastic bands, and each saddle was converged and relaxed down both sides. It gets the lesser of their gains, and lies no lower than either. A converged elastic band also joins its own ends, at its top, and a low one that failed to was run longer, with twice the images. A band can step over a narrow saddle or a gain, or pass through a minimum or a hop that spans the cell, and so may join its ends too low. A minimum's chain across the cell was counted from the first film. But once the search had ended, up to two refused minima of charge +2 were tested further, if they lay over 0.05 eV under the lowest and had no chain as counted from a film that had relaxed for good. Each was kept if it stayed that low after more tests for a gain, and also after allowing for its change against plain vacancies in a cell four times as large. A gain that those tests found was also added back at any kept minimum that is nearer to its film than to every earlier one. The long-range barrier is the top of the lowest way that was found from a site to its own periodic image, over the cell's lowest site, without the zero-point energy. The diffusivity D is that of one defect in equilibrium on the whole periodic network, as the mean of three axes. The search aims at the lowest way in any direction, so D is often that of one channel, which repeats from cell to cell. Rates are from harmonic transition-state theory with quantum modes and no thermal expansion, times Skodje and Truhlar's tunnelling factor for a parabolic barrier. A prefactor is one saddle's rate divided by exp(−barrier/kT), so it includes the zero-point energy, which the barrier leaves out. Every method's rate has r²SCAN's prefactor, in which any other mode within 15 cm⁻¹ of zero counts as 15. The modes are the whole cell's, at the search's settings. A site's share of the time includes its vibrations' free energy, and a rate from the lowest site counts only for that site's share. Only the sites and saddles that matter most were converged at 540 eV, and have their own hybrids and modes. The rest keep the search's energies, moved as those moved on average, though a hybrid can reorder them by a few tenths of an eV. A linear fit of ours, of the hybrids' energies to interatomic distances, then picked any further minima of charge +2 that a hybrid might put under the lowest, and up to three of those were converged too. One was passed over if it lay in another relaxed film, or if its own or a neighbour's undoing showed a gain in r²SCAN, or by that fit one of over half its depth in a hybrid. No value is the fit's. It also picked saddles to converge, where their assumed heights made a hybrid's way across seem too low or too high. A step's free energy is never taken as lower than that of either end. Where unconverged minima more than halved D in that way, the weightiest were converged too. A missed hop would make D too low, and a missed deeper site too high. A real film also has rarer and deeper sites than one cell, and other defects that trap, so fewer defects should move more slowly there. A formation energy has the Fermi level at the same method's conduction edge, with the atoms at rest, counts O from ½O₂ and H from ½H₂, and has Kumagai and Oba's correction for a charge's images, as the mean over the cell's converged structures at that charge. The level is the Fermi level at which the lowest forms that were found at the two charges tie, wherever they lie in the cell. It's counted from that edge, so one in the gap is negative. D is the vacancy's, as the net flow of O that it carries, and not a tracer's. D at the edge is for the Fermi level at the conduction edge, if the ionised vacancy freely becomes the cell's lowest neutral one, which is assumed not to move. That one's hops would raise it, and a lower neutral form would lower it. It leaves out the charge +1, and the change in vibrations between those two. In, Ga and Zn count as bonded to O within 2.65, 2.35 and 2.5 Å, and to H within 2.45, 2.2 and 2.25. A bond to O is broken or made if it passes that by 0.15 Å on both sides.", "film's_making": "The film is modelled by 8 cubic, periodic and stoichiometric cells of 154 atoms, with no surface and no hydrogen of their own. A learned potential cooled each from a melt, at 10 K/ps from 1,900 to 700 K, at no pressure. r²SCAN relaxed the cells to zero pressure, though a cube keeps a shear stress of about 1 GPa, and aged them: it put a vacancy (neutral, and +2) or a proton at each O, or a hydride beside each metal atom, relaxed, undid that and relaxed again, and kept any form that was over 0.04 eV lower with no O–O or metal–metal bond. A wider search can still find lower ones. A sputtered or ALD film isn't made so, and its structure may differ.", "known_errors": "An ionised vacancy's change fills much of so small a cell, so one cell's figures are rough. In six cells of different compositions, r²SCAN's search went on with more starts at every O, about 65% more hops and a longer anneal at 1,000 K. That found a lower way across in three, by 0.10 to 0.32 eV, and moved the barrier by 0.13 eV (root mean square; 9%) and D at 300 °C by 0.9 of a decade. In 12 cells the lowest site and the two weightiest saddles were converged again in a cell eight times as large, in r²SCAN at the lower cutoff and with no new search. The heights of 19 saddles moved by 0.27 eV (root mean square; 19% of the mean barrier), and by up to 0.8, while 5 didn't converge. None of those cells was of lowered density. A minimum that is nearer to several relaxed films than to the first takes the greatest of their gains, which may be too much. At the search's own sites every method takes r²SCAN's gain, which the lowest has in about a third of the cells. Some of a site's depth in a hybrid may be a gain of the film's that r²SCAN lacks. The remaining tests were of single hops in such films. At the full cutoff and with opposite finite differences, 12 hops' r²SCAN prefactors moved by 0.08 of a decade (root mean square; 20%), but the harmonic approximation itself wasn't tested. At the same structures, 31 r²SCAN barriers differed in VASP by 0.05 eV (root mean square; 6%). Against the RPA at the same structures, 36 barriers of defects with H were on average 12% lower in r²SCAN, and 7 to 8% in HSE06 and DD-PBE0, while HISS's scattered by 12%. For 24 of bare vacancies, the root mean square difference was 5% in HSE06 and DD-PBE0, 10% in r²SCAN and 14% in HISS.", "lab_check": "We found no measured barrier or rate that is known to be this defect's, so these values are unchecked. Models of films' anneals and transistors' drift that were built on like calculations have missed their tests against measurements.", "cell": {"name": "cell 1", "atoms": "In7 Ga21 Zn42 O84", "side_Å": 12.53, "film's_density_g/cm³": 5.44, "defects_per_cm³": "5e+20"}, "search": "637 relaxations and 630 tried hops gave 526 minima and 287 saddles that were kept. Of those, 3 sites and 5 tops were converged at 540 eV and kept, which in r²SCAN at 300 °C have 100% of the defect's time and 70% of the resistance. The main ones are given.", "lowest_sites": [{"site": "O 146 (Zn3)", "film's_change": {"furthest_move": "O by 1.86 Å", "move_over_0.5_Å": "10 O, 9 Zn, 1 In and 1 Ga", "bonds_broken": "1 In–O, 2 Ga–O and 14 Zn–O", "bonds_made": "1 In–O, 1 Ga–O and 12 Zn–O"}, "over_the_lowest_eV": {"r²SCAN": 0.0, "HSE06": 0.0, "DD-PBE0": 0.0, "HISS": 0.0, "HSE06, relaxed": 0.0}, "share_of_the_defect's_time_in_r²SCAN": {"100 °C": "27%", "400 °C": "24%"}}, {"site": "O 146 (Zn3)", "film's_change": {"furthest_move": "O by 1.89 Å", "move_over_0.5_Å": "11 O, 9 Zn, 1 In and 1 Ga", "bonds_broken": "1 In–O, 2 Ga–O and 15 Zn–O", "bonds_made": "2 In–O, 1 Ga–O and 12 Zn–O"}, "over_the_lowest_eV": {"r²SCAN": 0.01, "HSE06": 0.02, "DD-PBE0": 0.02, "HISS": 0.01, "HSE06, relaxed": 0.02}, "share_of_the_defect's_time_in_r²SCAN": {"100 °C": "49%", "400 °C": "51%"}}], "lowest_way_across_in_r²SCAN": {"steps": 12, "sites": "O 110 (GaZn3), O 106 (InGaZn), O 87 (InGaZn), O 125 (InGaZn), O 145 (Zn3), O 152 (Zn4), O 110 (GaZn3)"}, "limiting_steps": [{"step": "the film rearranges about the defect", "top": "a saddle", "sites": ["GaZn3"], "O_moves_Å": 0.65, "film's_change": {"furthest_move": "Ga by 1.09 Å", "move_over_0.5_Å": "2 Ga, 1 Zn and 4 O", "bonds_broken": "2 Ga–O and 1 Zn–O", "bonds_made": "3 Ga–O and 1 Zn–O"}, "moving_O's_metals": "Ga at 2.06 Å (5 O), In at 2.08 Å (4 O), Zn at 2.16 Å (5 O)", "atoms_within_3.5_Å_of_the_moving_O_xyz": "O 0.00 0.00 0.00; Ga 0.12 -0.27 2.04; In -1.55 -0.78 -1.15; Zn 0.28 2.12 0.30; Ga 2.01 -1.39 0.04; O 1.23 1.41 1.82; O 1.58 -1.39 1.81; O -1.59 -1.02 2.15; O 1.28 2.38 -1.32; O 3.05 0.06 -0.47; O -3.16 0.02 -0.08; O 1.46 -2.72 -0.98; Ga 2.48 1.16 -1.94; O -1.80 2.51 1.53; O -1.38 -0.10 -3.17; Zn 3.05 1.01 1.35", "imaginary_wavenumber_cm⁻¹": 131, "over_the_lowest_site_eV": {"r²SCAN": 1.62, "HSE06": 1.78, "DD-PBE0": 1.87, "HISS": 2.16, "HSE06, relaxed": 1.78}, "prefactor_from_r²SCAN's_lowest_site_THz": {"100 °C": 4800.0, "200 °C": 3200.0, "300 °C": 2500.0, "400 °C": 2200.0}, "share_of_the_network's_resistance_in_r²SCAN": {"100 °C": "32%", "400 °C": "8%"}, "sets_the_barrier_in": ["HISS"]}, {"step": "the film rearranges about the defect", "top": "a saddle", "sites": ["InGaZn"], "O_moves_Å": 1.64, "film's_change": {"furthest_move": "O by 1.64 Å", "move_over_0.5_Å": "5 O, 1 Ga and 1 Zn", "bonds_broken": "1 Ga–O and 2 Zn–O", "bonds_made": "3 Ga–O and 1 Zn–O"}, "moving_O's_metals": "Ga at 1.86 Å (4 O), In at 2.05 Å (4 O)", "atoms_within_3.5_Å_of_the_moving_O_xyz": "O 0.00 0.00 0.00; Ga 0.60 -1.51 -0.89; In -1.72 0.96 -0.59; Ga 2.26 -0.08 1.00; O 2.12 -1.63 0.12; O 0.86 -1.27 -2.70; O -1.14 1.65 -2.43; O -0.53 -2.97 -1.02; O -2.66 1.64 1.10; O 1.96 -0.04 2.79; Zn -0.28 0.15 -3.40; O -1.07 0.53 3.28", "imaginary_wavenumber_cm⁻¹": 126, "over_the_lowest_site_eV": {"r²SCAN": 1.38, "HSE06": 1.56, "DD-PBE0": 1.65, "HISS": 2.03, "HSE06, relaxed": 1.55}, "prefactor_from_r²SCAN's_lowest_site_THz": {"100 °C": 240.0, "200 °C": 150.0, "300 °C": 120.0, "400 °C": 100.0}, "share_of_the_network's_resistance_in_r²SCAN": {"100 °C": "3%", "400 °C": "27%"}}, {"step": "the film rearranges about the defect", "top": "a saddle", "sites": ["GaZn3"], "O_moves_Å": 1.6, "film's_change": {"furthest_move": "O by 1.60 Å", "move_over_0.5_Å": "3 O, 1 Ga and 3 Zn", "bonds_broken": "1 In–O, 2 Ga–O and 3 Zn–O", "bonds_made": "3 Ga–O and 4 Zn–O"}, "moving_O's_metals": "In at 2.09 Å (4 O), Ga at 2.10 Å (5 O), Zn at 2.14 Å (4 O)", "atoms_within_3.5_Å_of_the_moving_O_xyz": "O 0.00 0.00 0.00; In -1.55 -0.79 -1.16; Ga 0.10 -0.23 2.09; Zn 0.31 2.10 0.29; Ga 1.94 -1.39 0.06; O 1.25 1.40 1.83; O 1.49 -1.40 1.84; O -1.58 -1.02 2.19; O 1.33 2.39 -1.31; O 3.02 0.03 -0.44; O -3.15 -0.01 -0.06; O 1.43 -2.73 -0.98; Ga 2.47 1.12 -1.93; O -1.81 2.47 1.57; O -1.35 -0.11 -3.17", "imaginary_wavenumber_cm⁻¹": 112, "over_the_lowest_site_eV": {"r²SCAN": 1.58, "HSE06": 1.78, "DD-PBE0": 1.86, "HISS": 2.19, "HSE06, relaxed": 1.77}, "prefactor_from_r²SCAN's_lowest_site_THz": {"100 °C": 840.0, "200 °C": 530.0, "300 °C": 410.0, "400 °C": 350.0}, "share_of_the_network's_resistance_in_r²SCAN": {"100 °C": "24%", "400 °C": "15%"}, "sets_the_barrier_in": ["r²SCAN", "HSE06", "DD-PBE0", "HSE06, relaxed"]}], "long-range_barrier_eV": {"r²SCAN": 1.58, "HSE06": 1.78, "DD-PBE0": 1.86, "HISS": 2.16, "HSE06, relaxed": 1.77}, "its_range_across_methods": {"eV": 0.58, "percent_of_their_mean": 31}, "that_barrier_plus_the_lowest_site's_formation_energy_eV": {"r²SCAN": 4.2, "HSE06": 4.59, "DD-PBE0": 5.58, "HISS": 5.65, "HSE06, relaxed": 4.65}, "plainly_relaxed_vacancies_over_the_lowest_site_in_r²SCAN_eV": {"least": 0.49, "median": 1.67}, "level_(+2/0)_between_the_lowest_forms,_from_the_conduction_edge_eV": {"r²SCAN": 0.07, "HSE06": -0.15, "DD-PBE0": -0.57, "HISS": -0.32, "HSE06, relaxed": -0.18}, "diffusivity": {"100 °C": {"log10_of_D_in_cm²/s": {"r²SCAN": -20.7, "HSE06": -23.1, "DD-PBE0": -24.2, "HISS": -28.3, "HSE06, relaxed": -23.0}, "range_in_decades": 7.6, "log10_of_D_at_the_edge": {"r²SCAN": -20.7, "HSE06": -26.6, "DD-PBE0": -39.2, "HISS": -36.5, "HSE06, relaxed": -27.4}}, "200 °C": {"log10_of_D_in_cm²/s": {"r²SCAN": -16.4, "HSE06": -18.2, "DD-PBE0": -19.2, "HISS": -22.5, "HSE06, relaxed": -18.2}, "range_in_decades": 6.1, "log10_of_D_at_the_edge": {"r²SCAN": -16.4, "HSE06": -20.9, "DD-PBE0": -30.8, "HISS": -28.9, "HSE06, relaxed": -21.5}}, "300 °C": {"log10_of_D_in_cm²/s": {"HSE06": -15.1, "DD-PBE0": -15.8, "HISS": -18.8, "HSE06, relaxed": -15.1}, "range_in_decades": 5.1}, "400 °C": {"log10_of_D_in_cm²/s": {"r²SCAN": -11.8, "HSE06": -13.0, "DD-PBE0": -13.5, "HISS": -16.2, "HSE06, relaxed": -12.9}, "range_in_decades": 4.4, "log10_of_D_at_the_edge": {"r²SCAN": -11.8, "HSE06": -14.7, "DD-PBE0": -21.5, "HISS": -20.4, "HSE06, relaxed": -15.1}}}, "Arrhenius_fit_of_D": {"activation_energy_eV": {"r²SCAN": 1.48, "HSE06": 1.67, "DD-PBE0": 1.78, "HISS": 2.02, "HSE06, relaxed": 1.67}, "log10_of_D0_in_cm²/s": {"r²SCAN": -0.6, "HSE06": -0.5, "DD-PBE0": -0.2, "HISS": -1.1, "HSE06, relaxed": -0.4}}, "notes": ["The defect was undone at 34 minima of charge +2, and gains of up to 0.40 eV were added back at 21 of all 526.", "At 1 of the converged sites and tops the run in relaxed HSE06 failed or moved away, so the HSE06 single point stands in, plus the others' mean change on relaxing."], "run_times": ["rough r²SCAN relaxations of a search, in our DFT code (154 atoms): 32 s on 8 vCPUs (AMD EPYC).", "rough r²SCAN searches for saddles, from guesses or nudged elastic bands, with their descents, in our DFT code, 210 runs (153 atoms): 34 to 248 s each on one H200.", "rough r²SCAN relaxations of a search, in our DFT code, 142 runs (154 atoms): 8 to 45 s each on one H200.", "rough r²SCAN nudged elastic bands with twice the images, and their saddles and descents, in our DFT code, 2 runs (153 atoms): 37 to 57 s each on one H200.", "r²SCAN relaxation and single point, in our DFT code, 3 runs (153 atoms): 11 to 19 s each on one H200.", "single points in HSE06, DD-PBE0, HISS, with the search for lower states, in our DFT code, 8 runs (153 atoms): 34 to 61 s each on one H200.", "HSE06 relaxation and single point, in our DFT code, 3 runs (153 atoms): 18 to 25 s each on one H200.", "the whole cell's rough r²SCAN force constants, by finite differences, in our DFT code, 8 runs (153 atoms): 100 to 148 s each on one H200.", "r²SCAN saddle search and single point, in our DFT code, 5 runs (153 atoms): 13 to 24 s each on one H200.", "HSE06 saddle search and single point, in our DFT code, 5 runs (153 atoms): 28 to 67 s each on one H200.", "the molecule O₂ in each method, in our DFT code (2 atoms): 270 s on 8 vCPUs (AMD EPYC)."]}